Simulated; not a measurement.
{"formula": "Fr2KInF6", "space_group": "Fm-3m", "property": "effective masses", "method": {"name": "r²SCAN without spin–orbit coupling or phonons, as the bare bands' conductivity masses, averaged over each edge's carriers at 300 K", "program": "The DFT code and BoltzTraP2 26.3.1"}, "notes": ["The distance to the next band is the least at one k-point, among the states within 0.1 eV of the edge.", "Spin–orbit coupling on its heavy atoms can change the masses markedly.", "The remaining notes are on the crystal's structure and ground state.", "Nearly all the compounds of Fr from which the hull is built are copies of like elements' compounds, so a missing competing phase is likelier than usual.", "The gap of a halide in r²SCAN is typically 25 to 35% too narrow, by our tests.", "With spin–orbit coupling a gap in r²SCAN is usually too narrow, so it needn't be nearer the real one than the gap without."], "caution": "Some of these results are doubtful; see the notes after them.", "structure": {"cell": {"a": 9.341}, "sites": [["Fr", "8c", 0.25, 0.25, 0.25], ["K", "4a", 0, 0, 0], ["In", "4b", 0.5, 0.5, 0.5], ["F", "24e", 0.2766, 0, 0]], "relaxed_in": "r²SCAN", "starting_structure": "a guess, made by putting other elements into another crystal's structure, with its cell estimated from like compounds, by learned potentials and a fit to DFT's volumes"}, "values": {"electron_mass_mₑ": 0.47, "electron_density_of_states_mass_mₑ": 0.46, "effective_density_of_conduction_states_at_300_K_per_cm3": 7.9e+18, "conduction_bottom_at": "Γ", "distance_to_the_next_conduction_band_eV": 2.67, "hole_mass_mₑ": 6.4, "hole_density_of_states_mass_mₑ": 26, "effective_density_of_valence_states_at_300_K_per_cm3": 3.3e+21, "valence_top_at": "L", "distance_to_the_next_valence_band_eV": 0.0}, "ground_state": {"method": "r²SCAN", "program": "dft", "energy_above_hull_meV_per_atom": 0, "magnetic_order": "none"}, "notes_on_the_results": {"notes": ["Two bands meet at the valence top, to within 5 meV.", "With spin–orbit coupling the valence top is at Γ, so the holes' masses may differ from these."], "on_the_method": {"known_error": "We have no test on bands as narrow as its holes', whose masses depend strongly on the functional, and whose real carriers often hop as small polarons, while in our tests the electrons' masses of 12 semiconductors were 8% off HSE06's."}}, "run_times": {"this_property": ["r²SCAN single point with band energies, 2 runs (10 atoms, 4×4×4 k-mesh): 12 s (bands at 20 k-points) and 26 s (bands at 86 k-points) on 4 vCPUs (Intel Xeon).", "r²SCAN single point with band energies, 3 runs (10 atoms, 4×4×4 k-mesh): from 8 s to 10 s (both of those: bands at 320 k-points) on 16 vCPUs, summing to 28 s.", "BoltzTraP2, band interpolation and Boltzmann transport (10 atoms, 15 bands, 190 irreducible k-points): 11 s on 4 vCPUs (AMD EPYC).", "Together these used 11 vCPU-minutes."]}}